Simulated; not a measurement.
{"formula": "Ac2ZnRhO6", "space_group": "P2_1/c", "property": "effective masses", "method": {"name": "r²SCAN without spin–orbit coupling or phonons, as the bare bands' conductivity masses, averaged over each edge's carriers at 300 K", "program": "The DFT code and BoltzTraP2 26.3.1"}, "notes": ["A carrier's mass is the harmonic mean over directions.", "The distance to the next band is the least at one k-point, among the states within 0.1 eV of the edge.", "Spin–orbit coupling on its heavy atoms can change the masses markedly.", "The moments are held in their order, which a real crystal may have lost at 300 K. Another order, even of nearly the same energy, can halve or double a heavy mass.", "Values are capped at 50 mₑ. A heavier mass is only rough, and the interpolation's noise can make it far too light.", "The remaining notes are on the crystal's structure and ground state.", "The magnetic orders were compared without spin–orbit coupling, which is strong on Rh, and can change which is lowest.", "r²SCAN can choose the wrong magnetic order, or give one to a crystal that really has none."], "caution": "Some of these results are doubtful; see the notes after them.", "structure": {"cell": {"a": 5.682, "b": 5.62, "c": 9.913, "beta": 125.01}, "sites": [["Zn", "2a", 0, 0, 0], ["Rh", "2d", 0.5, 0, 0.5], ["Ac", "4e", 0.2521, 0.0242, 0.7494], ["O", "4e", 0.1904, 0.0048, 0.2515], ["O", "4e", 0.263, 0.7178, 0.0331], ["O", "4e", 0.3169, 0.2269, 0.034]], "relaxed_in": "r²SCAN", "starting_structure": "a guess, made by putting other elements into another crystal's structure, and relaxing or resizing it with learned potentials"}, "values": {"electron_mass_mₑ": 11, "electron_masses_by_direction_mₑ": {"at 15° from a": 4.9, "at 15° from the normal to the ab plane": 14, "along b": "over 50"}, "electron_density_of_states_mass_mₑ": 9.3, "effective_density_of_conduction_states_at_300_K_per_cm3": 7.1e+20, "distance_to_the_next_conduction_band_of_its_spin_eV": 0.0, "hole_mass_mₑ": 6.7, "hole_masses_by_direction_mₑ": {"at 9° from the normal to the ab plane": 4.1, "along b": 8.1, "at 9° from a": 13}, "hole_density_of_states_mass_mₑ": 7.1, "effective_density_of_valence_states_at_300_K_per_cm3": 4.8e+20, "distance_to_the_next_valence_band_of_its_spin_eV": 0.0}, "ground_state": {"method": "r²SCAN", "program": "dft", "energy_above_hull_meV_per_atom": 0, "magnetic_order": "antiferromagnetic", "kind_of_order_is_decided_in_this_method": false}, "notes_on_the_results": {"notes": ["Electrons: 4.87 mₑ at 15° from a, 14.2 at 15° from the normal to the ab plane and 300 along b, with a harmonic mean of 10.8. Their density-of-states mass, with all bands and valleys, is 9.27 mₑ. At the edge's own wavevector, the next band of its spin lies 0.15 eV higher. Among the states within 0.1 eV of the edge, that vertical distance falls to zero.", "The gap of these bands, 0.20 eV, is well under HSE06's, 1.58, but HSE06 can overstate the gaps of such compounds, so either may be the nearer.", "The real crystal may be a metal, without these band edges.", "The magnetic cell is twice as large as the crystal's primitive cell. That folds the bands, so the next band can be the same one, brought from another wavevector.", "The remaining notes are on the crystal's structure and ground state.", "The magnetic order is undecided, since the lowest states are too close to rank with confidence.", "The ground state's band edges weren't searched for again with spin–orbit coupling, so its gap with that may be too wide.", "Without a U, the gap in r²SCAN of a compound with moments on an open d shell can be several times too narrow."], "on_the_method": {"known_error": "We have no test on magnets or on bands as narrow as its electrons' and holes', whose masses depend strongly on the functional, and whose real carriers often hop as small polarons."}}, "run_times": {"this_property": ["r²SCAN single point with band energies, 8 runs (40 atoms, 192 k-points, spin-polarised): from 8.7 min (bands at 38 k-points) to 33 min (bands at 254 k-points) on 16 vCPUs (Intel Xeon), summing to 3.0 h.", "BoltzTraP2, band interpolation and Boltzmann transport (40 atoms, 20 bands, 373 irreducible k-points): 5 s on 4 vCPUs (AMD EPYC).", "Together these used 47 vCPU-hours."]}}